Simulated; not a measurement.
{"material": "amorphous Si₇₃Sc₁₉Ti₈ oxynitride with 6% N", "family": "silicate, aluminate and oxynitride glasses", "design": {"Al": 0, "Mg": 0, "Sr": 0, "La": 0, "Y": 0, "Sc": 19, "Ta": 0, "Ti": 8, "nitrogen": 6}, "nominal_atomic_percent": {"Si": 25.62, "Sc": 6.67, "Ti": 2.81, "O": 61.01, "N": 3.89}, "method": "One small cell of this glass, which a learned potential quenched from the melt. r²SCAN in the DFT code relaxed the atoms without spin, in a cell whose volume the potential had set, and HSE06 was run on the result. A gap lies between a cell's highest filled and lowest empty levels at Γ, so tail and defect states count. The formation energy is from the elements' crystals and O₂ and N₂ molecules, with no correction. The quench is many orders of magnitude faster than any real melt's, and the glass has no hydrogen or pores, so a deposited film may be denser or lighter. This composition may crystallise, unmix or lose nitrogen when it is really melted.", "check_against_measurements": "None of these values has been checked against measurements.", "atoms_in_the_cell": {"N": 3, "O": 49, "Sc": 5, "Si": 20, "Ti": 3}, "shows_crystalline_order": false, "formation_energy_ev_per_atom": -2.932, "r2scan_gap_ev": 2.927, "hse06_gap_ev": 4.131, "relaxation": {"converged": true, "steps": 7, "energy_change_ev": -0.157, "largest_force_left_ev_per_angstrom": 0.038}, "structure_from_the_learned_potential": {"cubic_cell_side_angstrom": 10.413, "positions_angstrom": {"N": [[3.525, 9.943, 4.909], [4.171, 3.319, 3.512], [4.341, 5.917, 1.014]], "O": [[0.515, 4.353, 7.033], [6.152, 4.314, 6.664], [9.516, 8.757, 3.32], [8.52, 5.228, 2.135], [7.058, 8.79, 8.722], [0.496, 9.841, 1.514], [8.344, 0.371, 4.602], [1.881, 2.023, 9.57], [2.904, 4.293, 9.572], [8.458, 9.178, 0.486], [9.753, 0.892, 9.974], [4.777, 8.373, 7.395], [0.324, 9.13, 9.413], [6.196, 6.413, 2.788], [2.627, 7.002, 9.712], [5.549, 2.492, 9.165], [3.671, 4.681, 5.983], [2.91, 5.825, 3.542], [6.057, 8.069, 0.63], [4.65, 5.632, 8.515], [1.698, 4.669, 1.305], [8.209, 6.663, 4.336], [0.343, 7.299, 1.356], [2.221, 10.15, 7.29], [0.068, 3.293, 0.364], [3.034, 2.754, 1.306], [4.456, 8.368, 2.674], [3.14, 7.266, 5.635], [1.866, 2.867, 4.736], [3.887, 0.572, 2.482], [9.124, 6.178, 6.746], [9.083, 8.646, 5.882], [6.581, 10.115, 6.467], [0.789, 6.189, 5.094], [6.824, 7.41, 6.449], [1.067, 6.99, 7.551], [0.52, 10.331, 4.845], [6.49, 2.044, 5.316], [5.964, 10.205, 3.874], [6.353, 0.263, 10.398], [0.364, 1.728, 6.979], [7.822, 2.484, 0.266], [7.096, 4.345, 4.195], [5.585, 2.299, 1.443], [8.676, 3.295, 6.024], [10.122, 5.957, 9.642], [3.746, 2.239, 6.309], [1.651, 8.112, 3.48], [9.159, 3.01, 8.519]], "Sc": [[10.156, 5.371, 1.114], [4.903, 6.121, 6.603], [1.92, 1.052, 5.553], [4.483, 3.452, 7.831], [1.031, 0.644, 8.555]], "Si": [[5.233, 7.225, 1.769], [6.298, 1.902, 0.045], [9.274, 2.482, 10.018], [1.911, 3.314, 0.166], [3.673, 5.768, 9.836], [7.114, 3.527, 5.594], [9.906, 9.811, 0.241], [6.341, 8.773, 7.295], [9.895, 3.096, 7.069], [3.382, 3.335, 5.072], [9.509, 9.677, 4.666], [6.811, 0.501, 5.05], [4.418, 9.806, 3.486], [7.517, 5.626, 3.304], [0.316, 5.902, 6.628], [6.938, 9.187, 10.302], [4.213, 2.135, 2.284], [8.354, 7.215, 5.812], [2.1, 6.871, 4.433], [0.439, 8.471, 2.455]], "Ti": [[0.847, 7.257, 9.353], [3.354, 4.713, 2.235], [3.292, 8.99, 6.391]]}}, "structure_relaxed_by_dft": {"cubic_cell_side_angstrom": 10.413, "positions_angstrom": {"N": [[3.566, 9.941, 4.937], [4.179, 3.355, 3.506], [4.325, 5.919, 1.0]], "O": [[0.494, 4.365, 7.033], [6.16, 4.289, 6.648], [9.515, 8.726, 3.34], [8.506, 5.269, 2.116], [7.035, 8.804, 8.723], [0.471, 9.843, 1.53], [8.384, 0.378, 4.618], [1.881, 2.0, 9.602], [2.914, 4.261, 9.569], [8.464, 9.173, 0.473], [9.775, 0.895, 9.98], [4.759, 8.375, 7.374], [0.333, 9.138, 9.41], [6.159, 6.398, 2.802], [2.617, 6.976, 9.677], [5.588, 2.486, 9.19], [3.66, 4.726, 5.95], [2.834, 5.808, 3.509], [6.067, 8.063, 0.641], [4.637, 5.623, 8.497], [1.714, 4.697, 1.268], [8.165, 6.66, 4.342], [0.33, 7.303, 1.335], [2.24, 10.196, 7.288], [0.077, 3.288, 0.396], [3.038, 2.783, 1.331], [4.462, 8.372, 2.669], [3.135, 7.282, 5.592], [1.896, 2.872, 4.727], [3.891, 0.586, 2.525], [9.098, 6.158, 6.741], [9.065, 8.631, 5.887], [6.583, 10.112, 6.46], [0.758, 6.201, 5.086], [6.806, 7.408, 6.46], [1.052, 7.018, 7.515], [0.542, 10.285, 4.88], [6.495, 2.033, 5.293], [5.997, 10.188, 3.864], [6.359, 0.263, 0.01], [0.357, 1.747, 6.994], [7.844, 2.472, 0.303], [7.094, 4.327, 4.18], [5.591, 2.294, 1.461], [8.668, 3.286, 6.039], [10.197, 5.922, 9.623], [3.784, 2.288, 6.307], [1.644, 8.114, 3.465], [9.164, 3.017, 8.552]], "Sc": [[10.161, 5.383, 1.115], [4.848, 6.129, 6.591], [1.884, 1.099, 5.57], [4.57, 3.426, 7.812], [1.046, 0.649, 8.559]], "Si": [[5.225, 7.211, 1.758], [6.318, 1.898, 0.078], [9.294, 2.474, 10.048], [1.912, 3.31, 0.178], [3.656, 5.741, 9.823], [7.117, 3.51, 5.572], [9.915, 9.809, 0.234], [6.325, 8.772, 7.29], [9.877, 3.106, 7.095], [3.403, 3.356, 5.069], [9.528, 9.652, 4.68], [6.841, 0.486, 5.046], [4.45, 9.803, 3.488], [7.499, 5.618, 3.292], [0.288, 5.909, 6.621], [6.942, 9.186, 10.305], [4.22, 2.15, 2.3], [8.321, 7.204, 5.814], [2.071, 6.878, 4.424], [0.421, 8.461, 2.445]], "Ti": [[0.859, 7.255, 9.33], [3.333, 4.709, 2.238], [3.266, 9.003, 6.389]]}}, "run_times": ["a learned potential's quench at 7 K/ps in LAMMPS, 4 melts to a run, 4 runs (399 atoms): 3,670 to 5,503 s each on 4 vCPUs (AMD EPYC).", "a learned potential's quench of 6 small cells in LAMMPS (80 atoms): 176 s on 4 vCPUs (AMD EPYC).", "r²SCAN relaxation, 6 runs (77 to 80 atoms): 37 to 107 s each on 16 vCPUs (AMD EPYC, Intel Xeon).", "r²SCAN single point, 6 runs (77 to 80 atoms): 6 to 16 s each on 16 vCPUs (AMD EPYC, Intel Xeon).", "HSE06 single point, 6 runs (77 to 80 atoms): 17 to 40 s each on 16 vCPUs (Intel Xeon)."]}